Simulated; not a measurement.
{"material": "I4/m CsAgO(101) on I4₁/amd BaCu₂O₂(100)", "family": "junctions of semiconductors and insulators", "design": {"substrate": "BaCu2O2", "film": "CsAgO", "fit": 1}, "method": "One abrupt interface between two stoichiometric slabs in vacuum, at 0 K, with the film strained to the substrate. Each crystal was relaxed beforehand in r²SCAN+rVV10 in VASP. The learned potential PET-MAD ranked its faces and endings, and with D3 chose the arrangement, and but for a ferromagnet set the film's thinning and inner displacements and each slab's far face, which DFT holds as they are. r²SCAN+rVV10 in our DFT code (PAW, 480 eV, dipole correction) relaxed up to 6 Å on each side of the interface, and the same atoms of each slab alone, for up to three pairs of endings. The values are those of the pair with the highest work of separation less what its two cuts cost in the potential. Band edges are those of the unstrained bulk crystals in HSE06, plus any spin–orbit shift from r²SCAN in VASP, lined up by the atoms' potentials in each slab's middle, and followed to the interface along any field there.", "check_against_measurements": {"summary": "The valence offsets were compared with published measurements on 103 pairs, whatever face was measured, and the conduction offsets on 40, many of them derived from measured gaps. They were 0.91 and 0.93 eV off (root mean square). Half of the valence offsets were within 0.38 eV, but 19 missed by over 1 eV, and the worst by 3.9 eV. Sorted afterwards, those with a face that is said to be made neutral by a partly filled plane, or with a warning of a field, did no better than predicting no change, and those with a gap of over 6 eV were about 1.2 eV off. The work and the dipole are unchecked. About a fifth of the library was added after this comparison: most of its magnets, ordered alloys and semimetals, every crystal of over 24 atoms, and those with Pr, Nd or a noble gas.", "properties": {"valence offset": {"bar": "missed, with a mean error in a change of 0.92 eV, against a bar of 0.35 and 1.76 for predicting no change", "least_change_taken_as_resolved": "0.95 eV"}, "conduction offset": {"bar": "missed, with a mean error in a change of 0.70 eV, against a bar of 0.35 and 1.42 for predicting no change", "least_change_taken_as_resolved": "0.95 eV"}}}, "warnings": ["Nothing tests whether the two crystals would react, or whether this interface could be grown. Other faces, endings or oxygen contents can give very different values."], "caution": "Some of these results are doubtful; see the notes after them.", "substrate": {"formula": "BaCu2O2", "space_group": "I4_1/amd", "lattice_lengths_A": [5.693, 5.693, 10.027], "face": "(100)", "cells_in_the_ending": 1, "outer_planes_before_relaxing": "Cu, Ba₂Cu₂O₄ at 1.4 Å, Cu₂ at 2.8 Å", "hse06_gap_eV": 2.58, "spin_orbit_coupling_included": true, "bare_ionisation_energy_eV": 4.38, "bare_electron_affinity_eV": 1.8}, "film": {"formula": "CsAgO", "space_group": "I4/m", "lattice_lengths_A": [10.12, 10.12, 6.149], "face": "(101)", "cells_in_the_ending": 1, "outer_planes_before_relaxing": "Cs, O at 1.1 Å, CsAg₂ at 1.8 Å, O₂ at 2.6 Å", "hse06_gap_eV": 2.73, "spin_orbit_coupling_included": true, "bare_ionisation_energy_eV": 3.38, "bare_electron_affinity_eV": 0.64}, "fit": "2 cells of CsAgO(101) on 2 of BaCu₂O₂(100), with [010] along [001], in 114.2 Å² and 236 atoms; the film is strained by −0.9% and −3.9% in the plane and +2.7% along its normal", "values": {"valence_offset_eV": -0.95, "conduction_offset_eV": -0.8, "work_of_separation_J_per_m2": 0.68, "shortest_distance_across_A": 1.88, "interface_dipole_eV": -1.96, "alignment": "staggered (type II), with the lower conduction edge in CsAgO and the higher valence edge in BaCu₂O₂"}, "standard_errors": {"valence_offset_eV": 0.01, "conduction_offset_eV": 0.01, "interface_dipole_eV": 0.01}, "definitions": {"valence_offset_eV": "The film's valence edge less the substrate's.", "conduction_offset_eV": "The film's conduction edge less the substrate's.", "work_of_separation_J_per_m2": "The energy to part the interface into two relaxed slabs, with the film still strained.", "shortest_distance_across_A": "The shortest distance between an atom of the substrate and one of the film.", "interface_dipole_eV": "How far joining raises the film's levels against the substrate's, from where a common vacuum level puts them.", "standard_errors": "Rough allowances for tied endings, a field in a slab or charge in r²SCAN's bands. They aren't statistical, and leave out the method's own error."}, "search": ["the learned potential PET-MAD, with D3's dispersion, relaxed 32 placings of 2 pairs of endings, and has a work of separation of 0.71 J/m² for this one", "BaCu₂O₂ ends, before relaxing and in one cell of its face, in Cu, Ba₂Cu₂O₄ at 1.4 Å, Cu₂ at 2.8 Å", "CsAgO ends, before relaxing and in one cell of its face, in Cs, O at 1.1 Å, CsAg₂ at 1.8 Å, O₂ at 2.6 Å"], "other_endings": ["in the same DFT with CsAgO ending in another arrangement of the same planes, which ranks 0.00 J/m² behind: valence offset −0.93 eV, conduction offset −0.78 eV, dipole −1.94 eV and work of separation 0.67 J/m²", "another pair of endings ties with the first, in this ranking or in the potential's alone, so its values could have come first"], "bonding": "shortest distance across 1.88 Å (O–Cu, the film's atom first); contacts within 1.17 times their covalent radii and 0.7 Å of both atoms' shortest: O–Cu 0.9 per nm² at 1.88 Å, Ag–Cu 0.9 per nm² at 2.52 Å, O–Ba 2.6 per nm² at 2.70–3.13 Å, Cs–O 4.4 per nm² at 2.82–3.51 Å, Cs–Cu 7.0 per nm² at 3.01–3.67 Å, Cs–Ba 0.9 per nm² at 3.75 Å, Ag–Ba 0.9 per nm² at 4.02 Å", "structure": {"cell_A": [[0.0, 10.027, 0.0], [-11.385, 0.0, 0.0], [0.0, 0.0, 56.0]], "symbols": "Cu Ba Ba Cu Cu O O O O Cu Cu Ba Ba Cu Cu O O O O Cu Cu Ba Ba Cu Cu O O O O Cu Cu Ba Ba Cu Cu O O O O Cu Cu Ba Ba Cu Cu O O O O Cu Cu Ba Ba Cu Cu O O O O Cu Cu Ba Ba Cu Cu O O O O Cu Cu Ba Ba Cu Cu O O O O Cu Cu Ba Ba Cu Cu O O O O Cu Cu Ba Ba Cu Cu O O O O Cu Cu Ba Ba Cu Cu O O O O Cu Cu Ba Ba Cu Cu O O O O Cu Cu Ba Ba Cu Cu O O O O Cu Cu Ba Ba Cu Cu O O O O Cu Cs O Cs Ag Ag O O Ag Ag Cs O Cs Cs O Cs Ag Ag O O Ag Ag Cs O Cs Cs O Cs Ag Ag O O Ag Ag Cs O Cs Cs O Cs Ag Ag O O Ag Ag Cs O Cs Cs O Cs Ag Ag O O Ag Ag Cs O Cs Cs O Cs Ag Ag O O Ag Ag Cs O Cs Cs O Cs Ag Ag O O Ag Ag Cs O Cs Cs O Cs Ag Ag O O Ag Ag Cs O Cs", "substrate_atoms": 140, "positions_from_the_learned_potential_A": [[-5.69, 0.52, 7.57], [-2.85, 2.36, 7.94], [-5.69, 5.03, 7.95], [-4.27, 8.66, 7.97], [-1.43, 8.65, 7.97], [-0.0, 2.37, 7.95], [-2.85, 4.83, 8.11], [-2.85, 9.77, 8.15], [-5.69, 7.54, 8.11], [-2.85, 6.01, 9.47], [-0.0, 1.6, 9.69], [-5.69, 7.49, 10.84], [-2.85, 9.96, 10.85], [-1.42, 3.7, 10.79], [-4.28, 3.7, 10.79], [-2.85, 7.3, 10.8], [-5.7, 0.15, 10.87], [-0.0, 4.87, 10.8], [-2.85, 2.54, 10.79], [-0.0, 1.25, 12.29], [-2.85, 6.27, 12.29], [-2.85, 2.51, 13.72], [-0.0, 5.01, 13.72], [-4.27, 8.77, 13.72], [-1.42, 8.77, 13.72], [-0.0, 2.4, 13.72], [-2.85, 5.12, 13.72], [-2.85, 9.92, 13.72], [-5.69, 7.62, 13.72], [-2.85, 6.27, 15.14], [-5.69, 1.25, 15.14], [-5.69, 7.52, 16.56], [-2.85, 0.0, 16.56], [-1.42, 3.76, 16.56], [-4.27, 3.76, 16.56], [-2.85, 7.42, 16.56], [-5.69, 0.1, 16.56], [-0.0, 4.91, 16.56], [-2.85, 2.61, 16.56], [-5.69, 1.25, 17.99], [-2.85, 6.27, 17.99], [-2.85, 2.51, 19.41], [-5.69, 5.01, 19.41], [-4.27, 8.77, 19.41], [-1.42, 8.77, 19.41], [-0.0, 2.4, 19.41], [-2.85, 5.12, 19.41], [-2.85, 9.92, 19.41], [-5.69, 7.62, 19.41], [-2.85, 6.2, 20.88], [-5.7, 1.2, 20.77], [-5.75, 7.5, 22.27], [-2.85, 9.98, 22.23], [-1.44, 3.66, 22.26], [-4.27, 3.71, 22.32], [-2.85, 7.27, 22.35], [-5.71, 0.14, 22.22], [-0.01, 4.83, 22.22], [-2.87, 2.54, 22.32], [-5.7, 1.66, 23.33], [-2.83, 6.0, 23.68], [-2.89, 2.36, 25.43], [-5.62, 4.99, 25.16], [-4.37, 8.76, 25.05], [-1.31, 8.9, 24.94], [-0.09, 2.27, 25.39], [-2.78, 4.9, 25.12], [-2.91, 9.81, 24.88], [-5.83, 7.67, 25.08], [-5.68, 0.65, 25.5], [-11.38, 0.52, 7.57], [-8.54, 2.36, 7.94], [-11.38, 5.03, 7.95], [-9.96, 8.66, 7.97], [-7.12, 8.65, 7.97], [-5.69, 2.37, 7.95], [-8.54, 4.83, 8.11], [-8.54, 9.77, 8.15], [-0.0, 7.54, 8.11], [-8.54, 6.01, 9.47], [-5.69, 1.6, 9.69], [-0.0, 7.49, 10.84], [-8.54, 9.96, 10.85], [-7.11, 3.7, 10.79], [-9.97, 3.7, 10.79], [-8.54, 7.3, 10.8], [-0.0, 0.15, 10.87], [-5.69, 4.87, 10.8], [-8.54, 2.54, 10.79], [-5.69, 1.25, 12.29], [-8.54, 6.27, 12.29], [-8.54, 2.51, 13.72], [-5.69, 5.01, 13.72], [-9.96, 8.77, 13.72], [-7.12, 8.77, 13.72], [-5.69, 2.4, 13.72], [-8.54, 5.12, 13.72], [-8.54, 9.92, 13.72], [-11.39, 7.62, 13.72], [-8.54, 6.27, 15.14], [0.0, 1.25, 15.14], [0.0, 7.52, 16.56], [-8.54, 0.0, 16.56], [-7.12, 3.76, 16.56], [-9.96, 3.76, 16.56], [-8.54, 7.42, 16.56], [-11.39, 0.1, 16.56], [-5.69, 4.91, 16.56], [-8.54, 2.61, 16.56], [0.0, 1.25, 17.99], [-8.54, 6.27, 17.99], [-8.54, 2.51, 19.41], [0.0, 5.01, 19.41], [-9.96, 8.77, 19.41], [-7.12, 8.77, 19.41], [-5.69, 2.4, 19.41], [-8.54, 5.12, 19.41], [-8.54, 9.92, 19.41], [-11.39, 7.62, 19.41], [-8.53, 6.18, 20.89], [-11.38, 1.34, 20.9], [-11.32, 7.54, 22.27], [-8.54, 0.1, 22.42], [-7.1, 3.73, 22.28], [-9.93, 3.7, 22.21], [-8.51, 7.23, 22.38], [-11.36, 0.2, 22.34], [-5.67, 4.9, 22.28], [-8.5, 2.59, 22.05], [-0.01, 1.26, 23.85], [-8.56, 5.85, 23.62], [-8.36, 2.47, 26.22], [-11.35, 4.88, 24.83], [-10.03, 8.91, 25.18], [-7.17, 8.89, 25.17], [-5.66, 2.44, 25.05], [-8.71, 4.7, 25.02], [-8.57, 0.01, 25.17], [-11.33, 7.64, 24.93], [-0.29, 0.7, 26.41], [-3.04, 0.95, 48.43], [-4.87, 9.56, 47.2], [-11.2, 9.47, 46.68], [-6.08, 8.06, 46.6], [-6.08, 0.97, 46.42], [-1.64, 1.55, 45.91], [-1.53, 7.43, 45.57], [-2.8, 2.99, 45.03], [-2.77, 5.94, 44.89], [-3.3, 9.45, 44.61], [-9.68, 9.46, 44.19], [-0.12, 1.44, 43.03], [-0.06, 7.45, 42.95], [-1.87, 9.48, 41.84], [-8.34, 9.47, 41.38], [-3.08, 8.03, 41.06], [-3.08, 0.9, 41.06], [-4.29, 6.58, 40.29], [-4.3, 2.33, 40.27], [-5.51, 8.02, 39.51], [-5.51, 0.88, 39.5], [-0.24, 9.47, 39.19], [-6.72, 9.46, 38.72], [-2.76, 6.48, 37.59], [-2.76, 2.43, 37.58], [-10.19, 9.48, 36.44], [-5.27, 9.47, 35.98], [-0.01, 8.03, 35.66], [-0.01, 0.9, 35.66], [-1.22, 6.58, 34.89], [-1.23, 2.33, 34.88], [-2.44, 8.02, 34.11], [-2.44, 0.88, 34.11], [-8.56, 9.47, 33.79], [-3.65, 9.46, 33.33], [-5.39, 1.49, 32.19], [-5.46, 7.49, 32.24], [-7.22, 9.57, 31.02], [-2.33, 9.42, 30.48], [-2.77, 2.85, 30.1], [-2.82, 5.68, 30.35], [-4.03, 1.45, 29.33], [-4.1, 7.08, 29.61], [-10.86, 8.18, 28.69], [-10.65, 1.02, 28.69], [-5.6, 9.28, 28.49], [-0.67, 9.68, 27.9], [-2.41, 7.15, 27.16], [-8.73, 5.97, 48.43], [-10.57, 4.55, 47.2], [-5.51, 4.46, 46.68], [-0.39, 3.04, 46.6], [-0.39, 5.98, 46.42], [-7.33, 6.56, 45.91], [-7.23, 2.42, 45.57], [-8.49, 8.01, 45.03], [-8.46, 0.93, 44.89], [-9.0, 4.44, 44.61], [-3.99, 4.45, 44.19], [-5.81, 6.45, 43.03], [-5.75, 2.44, 42.95], [-7.56, 4.47, 41.84], [-2.65, 4.46, 41.38], [-8.77, 3.02, 41.06], [-8.77, 5.91, 41.06], [-9.98, 1.57, 40.29], [-9.99, 7.35, 40.27], [-11.2, 3.01, 39.51], [-11.21, 5.9, 39.5], [-5.94, 4.45, 39.19], [-1.03, 4.45, 38.72], [-8.45, 1.47, 37.59], [-8.46, 7.44, 37.58], [-4.49, 4.47, 36.44], [-10.96, 4.46, 35.98], [-5.7, 3.02, 35.66], [-5.7, 5.91, 35.66], [-6.91, 1.57, 34.89], [-6.92, 7.35, 34.88], [-8.13, 3.01, 34.11], [-8.14, 5.9, 34.11], [-2.87, 4.45, 33.79], [-9.34, 4.45, 33.33], [-11.19, 6.44, 32.24], [-11.07, 2.38, 32.22], [-1.51, 4.24, 30.97], [-7.9, 4.53, 30.57], [-8.52, 8.15, 30.35], [-8.19, 1.03, 30.0], [-9.78, 6.7, 29.61], [-9.22, 2.49, 28.96], [-5.25, 2.82, 28.42], [-5.23, 5.66, 28.66], [-11.32, 4.41, 28.6], [-6.4, 4.32, 27.59], [-8.25, 6.63, 27.11]], "relaxed_positions_A": [[-5.69, 0.52, 7.57], [-2.85, 2.36, 7.94], [-5.69, 5.03, 7.95], [-4.27, 8.66, 7.97], [-1.43, 8.65, 7.97], [-0.0, 2.37, 7.95], [-2.85, 4.83, 8.11], [-2.85, 9.77, 8.15], [-5.69, 7.54, 8.11], [-2.85, 6.01, 9.47], [-0.0, 1.6, 9.69], [-5.69, 7.49, 10.84], [-2.85, 9.96, 10.85], [-1.42, 3.7, 10.79], [-4.28, 3.7, 10.79], [-2.85, 7.3, 10.8], [-5.7, 0.15, 10.87], [-0.0, 4.87, 10.8], [-2.85, 2.54, 10.79], [0.0, 1.25, 12.29], [-2.85, 6.27, 12.29], [-2.85, 2.51, 13.72], [0.0, 5.01, 13.72], [-4.27, 8.77, 13.72], [-1.42, 8.77, 13.72], [0.0, 2.4, 13.72], [-2.85, 5.12, 13.72], [-2.85, 9.92, 13.72], [-5.69, 7.62, 13.72], [-2.85, 6.27, 15.14], [-5.69, 1.25, 15.14], [-5.69, 7.52, 16.56], [-2.85, 0.0, 16.56], [-1.42, 3.76, 16.56], [-4.27, 3.76, 16.56], [-2.85, 7.42, 16.56], [-5.69, 0.1, 16.56], [0.0, 4.91, 16.56], [-2.85, 2.61, 16.56], [-5.69, 1.25, 17.99], [-2.85, 6.27, 17.99], [-2.85, 2.51, 19.41], [-5.69, 5.01, 19.41], [-4.27, 8.77, 19.41], [-1.42, 8.77, 19.41], [0.0, 2.4, 19.41], [-2.85, 5.12, 19.41], [-2.85, 9.92, 19.41], [-5.69, 7.62, 19.41], [-2.85, 6.2, 20.88], [-5.7, 1.21, 20.77], [-5.75, 7.51, 22.23], [-2.86, 9.98, 22.19], [-1.44, 3.69, 22.27], [-4.28, 3.72, 22.33], [-2.86, 7.29, 22.35], [-5.71, 0.14, 22.24], [-0.01, 4.84, 22.21], [-2.86, 2.56, 22.37], [-5.73, 1.69, 23.33], [-2.84, 6.05, 23.71], [-2.89, 2.38, 25.21], [-5.63, 4.99, 25.12], [-4.37, 8.73, 25.04], [-1.3, 8.91, 24.93], [-0.06, 2.28, 25.4], [-2.78, 4.93, 25.14], [-2.93, 9.79, 24.87], [-5.82, 7.65, 25.13], [-5.66, 0.63, 25.44], [-11.38, 0.52, 7.57], [-8.54, 2.36, 7.94], [-11.38, 5.03, 7.95], [-9.96, 8.66, 7.97], [-7.12, 8.65, 7.97], [-5.69, 2.37, 7.95], [-8.54, 4.83, 8.11], [-8.54, 9.77, 8.15], [-0.0, 7.54, 8.11], [-8.54, 6.01, 9.47], [-5.69, 1.6, 9.69], [-0.0, 7.49, 10.84], [-8.54, 9.96, 10.85], [-7.11, 3.7, 10.79], [-9.97, 3.7, 10.79], [-8.54, 7.3, 10.8], [-0.0, 0.15, 10.87], [-5.69, 4.87, 10.8], [-8.54, 2.54, 10.79], [-5.69, 1.25, 12.29], [-8.54, 6.27, 12.29], [-8.54, 2.51, 13.72], [-5.69, 5.01, 13.72], [-9.96, 8.77, 13.72], [-7.12, 8.77, 13.72], [-5.69, 2.4, 13.72], [-8.54, 5.12, 13.72], [-8.54, 9.92, 13.72], [-11.39, 7.62, 13.72], [-8.54, 6.27, 15.14], [0.0, 1.25, 15.14], [0.0, 7.52, 16.56], [-8.54, 0.0, 16.56], [-7.12, 3.76, 16.56], [-9.96, 3.76, 16.56], [-8.54, 7.42, 16.56], [-11.39, 0.1, 16.56], [-5.69, 4.91, 16.56], [-8.54, 2.61, 16.56], [0.0, 1.25, 17.99], [-8.54, 6.27, 17.99], [-8.54, 2.51, 19.41], [0.0, 5.01, 19.41], [-9.96, 8.77, 19.41], [-7.12, 8.77, 19.41], [-5.69, 2.4, 19.41], [-8.54, 5.12, 19.41], [-8.54, 9.92, 19.41], [-11.39, 7.62, 19.41], [-8.53, 6.19, 20.89], [-11.38, 1.34, 20.9], [-11.33, 7.56, 22.24], [-8.55, 0.08, 22.37], [-7.1, 3.74, 22.29], [-9.93, 3.71, 22.21], [-8.52, 7.25, 22.38], [-11.37, 0.21, 22.34], [-5.67, 4.9, 22.28], [-8.51, 2.59, 22.09], [0.0, 1.27, 23.85], [-8.55, 5.87, 23.62], [-8.36, 2.45, 26.13], [-11.34, 4.9, 24.81], [-10.02, 8.91, 25.18], [-7.16, 8.88, 25.16], [-5.7, 2.43, 25.09], [-8.67, 4.72, 25.04], [-8.56, -0.01, 25.15], [-11.33, 7.64, 24.98], [-0.3, 0.73, 26.41], [-3.03, 0.92, 48.37], [-4.86, 9.53, 47.14], [-11.19, 9.44, 46.62], [-6.07, 8.02, 46.54], [-6.07, 0.94, 46.37], [-1.63, 1.52, 45.86], [-1.52, 7.4, 45.51], [-2.79, 2.96, 44.97], [-2.75, 5.91, 44.83], [-3.29, 9.42, 44.56], [-9.67, 9.43, 44.13], [-0.11, 1.41, 42.98], [-0.05, 7.42, 42.9], [-1.86, 9.45, 41.78], [-8.33, 9.44, 41.32], [-3.07, 8.0, 41.01], [-3.07, 0.86, 41.0], [-4.28, 6.55, 40.23], [-4.29, 2.3, 40.22], [-5.5, 7.99, 39.45], [-5.5, 0.85, 39.45], [-0.23, 9.44, 39.13], [-6.71, 9.43, 38.67], [-2.75, 6.45, 37.53], [-2.75, 2.4, 37.52], [-10.18, 9.45, 36.39], [-5.26, 9.44, 35.93], [-0.0, 8.0, 35.61], [0.0, 0.86, 35.6], [-1.21, 6.55, 34.83], [-1.22, 2.3, 34.82], [-2.43, 7.99, 34.06], [-2.43, 0.85, 34.05], [-8.55, 9.44, 33.74], [-3.64, 9.43, 33.27], [-5.4, 1.46, 32.13], [-5.46, 7.48, 32.16], [-7.23, 9.52, 31.02], [-2.31, 9.44, 30.39], [-2.79, 2.88, 30.12], [-2.8, 5.71, 30.32], [-4.08, 1.48, 29.4], [-4.05, 7.13, 29.6], [-10.86, 8.17, 28.67], [-10.64, 0.99, 28.68], [-5.6, 9.31, 28.45], [-0.66, 9.67, 27.9], [-2.4, 7.13, 27.09], [-8.72, 5.94, 48.37], [-10.55, 4.52, 47.14], [-5.5, 4.42, 46.62], [-0.38, 3.01, 46.54], [-0.37, 5.95, 46.37], [-7.32, 6.53, 45.86], [-7.21, 2.39, 45.51], [-8.48, 7.97, 44.97], [-8.45, 0.9, 44.83], [-8.99, 4.41, 44.56], [-3.98, 4.41, 44.13], [-5.8, 6.42, 42.98], [-5.74, 2.41, 42.9], [-7.55, 4.43, 41.78], [-2.64, 4.43, 41.32], [-8.76, 2.99, 41.01], [-8.76, 5.88, 41.0], [-9.97, 1.54, 40.23], [-9.98, 7.31, 40.22], [-11.19, 2.98, 39.45], [-11.19, 5.87, 39.45], [-5.92, 4.42, 39.13], [-1.02, 4.42, 38.67], [-8.44, 1.44, 37.53], [-8.45, 7.41, 37.52], [-4.48, 4.43, 36.39], [-10.95, 4.43, 35.93], [-5.69, 2.99, 35.61], [-5.69, 5.88, 35.6], [-6.9, 1.54, 34.83], [-6.91, 7.31, 34.82], [-8.12, 2.98, 34.06], [-8.12, 5.87, 34.05], [-2.85, 4.42, 33.74], [-9.33, 4.42, 33.27], [-11.17, 6.39, 32.17], [-11.07, 2.36, 32.13], [-1.5, 4.26, 30.95], [-7.88, 4.52, 30.48], [-8.54, 8.12, 30.32], [-8.21, 1.0, 30.05], [-9.79, 6.66, 29.58], [-9.26, 2.47, 29.07], [-5.24, 2.86, 28.44], [-5.19, 5.7, 28.65], [-11.32, 4.38, 28.52], [-6.4, 4.37, 27.63], [-8.26, 6.62, 27.08]], "largest_force_eV_per_A": 0.06}, "notes_on_the_results": {"known_limit": "An outer plane is only partly filled on CsAgO(101) (which keeps Cs of a plane of Cs₂) and BaCu₂O₂(100) (which keeps Cu of a plane of Cu₂). Such a face's bare levels may be far from a real surface's, and so may the line-up where the crystals hardly bond. The comparison with measurements didn't count these among its partly filled polar planes. Where a line on other endings gives only their values, their warnings weren't printed. Such an ending may have a field, charge in its bands, next to no gap or rearranged atoms, as about half of those in a test of junctions did. Our DFT code often warns that a k-mesh, which is shifted off Γ, lacks the crystal's symmetry. For 107 bulk crystals with that warning, the HSE06 gaps were within 0.1 eV of VASP's. Its effect on the slabs is untested.", "warnings": ["The interface has rearranged, moving an atom of Cu in BaCu₂O₂ by 1.2 Å and an atom of Cs in CsAgO by 4.2 Å. The work includes that, and another search could end elsewhere."]}, "run_times": ["structure search with the learned potential PET-MAD and D3 (236 atoms): 915 s on 16 vCPUs (AMD EPYC).", "r²SCAN+rVV10 potentials and edges of a bulk crystal in our DFT code, 2 runs (10 to 12 atoms): 6 to 8 s each on 16 vCPUs (AMD EPYC).", "HSE06 band edges of a bulk crystal in our DFT code, 2 runs (10 to 12 atoms): 7 to 19 s each on 16 vCPUs (AMD EPYC).", "r²SCAN+rVV10 relaxation of a slab in our DFT code, 5 runs (96 to 236 atoms): 88 to 1,569 s each on 16 vCPUs (AMD EPYC, Intel Xeon).", "r²SCAN+rVV10 single point of a slab in our DFT code, 5 runs (96 to 236 atoms): 40 to 383 s each on 16 vCPUs (AMD EPYC, Intel Xeon)."]}